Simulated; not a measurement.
{"series": "Diffusion of Zn along interfaces of Mo (bcc)", "what_changes": "the liner or cap", "about": "These values are gathered from the members' own records, and the series may have further members that aren't given here. A pair of members is compared in the methods that have both. The methods disagree on it if two put it in opposite orders, each by more than any stated margin, and it's otherwise too close to tell if one is within that margin. Signs are counted likewise. A percentage is null where the mean size is within the margin. Agreement between methods doesn't show that they're right.", "quantities": [{"quantity": "activation energy in the easiest direction, in eV"}, {"quantity": "segregation energy of the lowest state, in eV (negative where it's bound)", "methods_and_checks": ["r²SCAN forms and saddles in the DFT code, from a learned potential's search, with the other methods as single points on those structures, scaled to their own lattices. They're at 0 K, with one defect in a small periodic cell. Each activation energy counts from the lowest state in its own cell, so an interface that binds the mover can have a higher one than the crystal and still carry more. H, B, C, N and O were made to travel only as interstitials. Guests weren't tried inside the liner or cap. This sort missed its lab check, of activation energies along wires' interfaces. Differences between liners or caps were off by 0.39 eV, or 128% of their measured size. Real liners and caps are often amorphous, and ours are crystals."], "members": [{"member": "coincidence interface of Mo(001) with TiN(001)", "r²SCAN": -1.81, "PBEsol": -1.75, "RPBE": -1.6}, {"member": "coincidence interface of Mo(110) with Si-terminated 3C-SiC(111)", "note": "For Zn as an interstitial, or on a site beside an interstitial Mo atom, at the interface: its highest hop along [-111] moves 5 atoms at once, by 7.7 Å in all, in a cell only 8.2 Å wide, so its barrier may depend on that width.", "r²SCAN": -0.11, "PBEsol": -0.09, "RPBE": -0.09}, {"member": "coincidence interface of Mo(110) with Ti-terminated TiN(111)", "r²SCAN": -0.33, "PBEsol": -0.3, "RPBE": -0.3}], "agreement": {"margin": 0.05, "all methods": {"on_each_member's_sign": {"agree": 3, "disagree": 0}, "on_each_pair's_order": {"agree": 3, "disagree": 0}}, "PBEsol against r²SCAN": {"on_each_member's_sign": {"agree": 3, "disagree": 0}, "on_each_pair's_order": {"agree": 3, "disagree": 0}, "mean_difference": 0.0367, "mean_absolute_difference_as_percent_of_the_mean_size": 4.9, "mean_absolute_difference_in_changes_between_members_as_percent_of_their_mean_size": 2.4}, "RPBE against r²SCAN": {"on_each_member's_sign": {"agree": 3, "disagree": 0}, "on_each_pair's_order": {"agree": 3, "disagree": 0}, "mean_difference": 0.0867, "mean_absolute_difference_as_percent_of_the_mean_size": 11.6, "mean_absolute_difference_in_changes_between_members_as_percent_of_their_mean_size": 11.2}}}, {"quantity": "activation energy in the easiest direction less the perfect crystal's, in eV"}, {"quantity": "activation energy of that mover's dilute flux in the easiest direction less the perfect crystal's, in eV (with the segregation energy counted)"}]}